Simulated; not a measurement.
{"material": "Cmc2₁ Gd₃GaO₆(110) on R-3m NaHoS₂(0001)", "family": "junctions of semiconductors and insulators", "design": {"substrate": "NaHoS2", "film": "Gd3GaO6", "fit": 1}, "method": "One abrupt interface between two stoichiometric slabs in vacuum, at 0 K, with the film strained to the substrate. Indices are on the axes of each space group's standard setting. Each crystal was relaxed beforehand in r²SCAN+rVV10 in VASP. The learned potential PET-MAD ranked its faces and endings, and with D3 chose the arrangement, and but for magnetic metals and some other magnets set the film's thinning and inner displacements and each slab's far face, which DFT holds as they are. r²SCAN+rVV10 in our DFT code (PAW, 480 eV, dipole correction) relaxed up to 6 Å on each side of the interface, and the same atoms of each slab alone, for up to three pairs of endings. The values are those of the pair with the highest work of separation less the cost of its two cuts, which is the potential's less what the bare slabs gain in DFT. Band edges are those of the unstrained bulk crystals in HSE06, plus any spin–orbit shift from r²SCAN in VASP, lined up by the atoms' potentials in each slab's middle, and followed to the interface along any field there.", "check_against_measurements": {"summary": "The valence offsets were compared with published measurements on 103 pairs, whatever face was measured, and the conduction offsets on 40, many of them derived from measured gaps. They were 0.91 and 0.93 eV off (root mean square). Half of the valence offsets were within 0.38 eV, but 19 missed by over 1 eV, and the worst by 3.9 eV. Sorted afterwards, those with a face that is said to be made neutral by a partly filled plane, or with a warning of a field, did no better than predicting no change, and those with a gap of over 6 eV were about 1.2 eV off. The work and the dipole are unchecked. About a fifth of the library was added after this comparison: most of its magnets, ordered alloys and semimetals, every crystal of over 24 atoms, and those with Pr, Nd or a noble gas.", "properties": {"valence offset": {"bar": "missed, with a mean error in a change of 0.92 eV, against a bar of 0.35 and 1.76 for predicting no change", "least_change_taken_as_resolved": "0.95 eV"}, "conduction offset": {"bar": "missed, with a mean error in a change of 0.70 eV, against a bar of 0.35 and 1.42 for predicting no change", "least_change_taken_as_resolved": "0.95 eV"}}}, "known_limit": "Where our DFT code holds a lanthanide's 4f shell in the core, it uses pslibrary's PAW files with an added f projector. That projector was set by agreement with VASP, so a repeat in VASP isn't wholly independent.", "warnings": ["The 4f electrons of Gd and Ho are held in the core, as for a trivalent atom, by pslibrary's PAW files with an added f projector that was set by agreement with VASP.", "Nothing tests how far the two crystals would react in time, or whether this interface could be grown. Other faces, endings or oxygen contents can give very different values."], "caution": "Some of these results are doubtful; see the notes after them.", "substrate": {"formula": "NaHoS2", "space_group": "R-3m", "lattice_lengths_A": [3.932, 3.932, 19.651], "face": "(0001)", "cells_in_the_ending": 2, "outer_planes_before_relaxing": "Na, S₂ at 1.8 Å", "on_the_relaxed_bare_face": "each element's outermost atom lies at a depth of 0.0 Å for Na, 1.4 Å for S and 2.9 Å for Ho", "hse06_gap_eV": 3.11, "r2scan_rvv10_gap_without_spin_orbit_coupling_eV": 2.61, "spin_orbit_coupling_included": true, "bare_ionisation_energy_eV": 3.69, "bare_electron_affinity_eV": 0.58}, "film": {"formula": "Gd3GaO6", "space_group": "Cmc2_1", "lattice_lengths_A": [8.907, 11.164, 5.448], "face": "(110)", "cells_in_the_ending": 1, "outer_planes_before_relaxing": "O, GdO at 0.4 Å, GaO at 1.2 Å, GdO at 1.9 Å", "on_the_relaxed_bare_face": "each element's outermost atom lies at a depth of 0.0 Å for O, 0.3 Å for Gd and 0.8 Å for Ga", "note": "The lattice lengths are the unstrained crystal's, and the bare levels the strained film's.", "hse06_gap_eV": 5.33, "r2scan_rvv10_gap_without_spin_orbit_coupling_eV": 4.24, "spin_orbit_coupling_included": true, "bare_ionisation_energy_eV": 6.12, "bare_electron_affinity_eV": 0.79}, "fit": "3 cells of Gd₃GaO₆(110) on 8 of NaHoS₂(0001), with [1-10] along [1-100], in 107.1 Å² and 276 atoms; the film is strained by −3.8% and −4.6% in the plane and +4.7% along its normal", "values": {"valence_offset_eV": -1.51, "conduction_offset_eV": 0.7, "work_of_separation_J_per_m2": 1.08, "shortest_distance_across_A": 2.18, "interface_dipole_eV": 0.91, "alignment": "straddling (type I), with the lower conduction edge in NaHoS₂ and the higher valence edge in NaHoS₂"}, "standard_errors": {}, "definitions": {"valence_offset_eV": "The film's valence edge less the substrate's.", "conduction_offset_eV": "The film's conduction edge less the substrate's.", "work_of_separation_J_per_m2": "The energy to part the interface into two relaxed slabs, with the film still strained.", "shortest_distance_across_A": "The shortest distance between an atom of the substrate and one of the film.", "interface_dipole_eV": "How far joining raises the film's levels against the substrate's, from where a common vacuum level puts them."}, "search": ["the learned potential PET-MAD, with D3's dispersion, relaxed 32 placings, and has a work of separation of 1.16 J/m² for this one", "NaHoS₂(0001) is made neutral by a partly filled outer plane, and ends, before relaxing and in 2 cells of its face, in Na, S₂ at 1.8 Å", "Gd₃GaO₆ ends, before relaxing and in one cell of its face, in O, GdO at 0.4 Å, GaO at 1.2 Å, GdO at 1.9 Å", "the potential has no spin, and was given Y in place of Ho and Y in place of Gd"], "other_endings": [], "bonding": "shortest distance across 2.18 Å (O–Na, the film's atom first); contacts within 1.17 times their covalent radii and 0.7 Å of both atoms' shortest: O–Na 8.4 per nm² at 2.18–2.62 Å, Ga–Na 1.9 per nm² at 2.62–2.81 Å, Gd–S 2.8 per nm² at 2.94–3.12 Å", "structure": {"cell_A": [[-5.899, -3.406, 0.0], [7.865, -13.622, 0.0], [0.0, 0.0, 56.0]], "symbols": "Na S S Ho Ho S S Na Na S S Ho Ho S S Na Na S S Ho Ho S S Na Na S S Ho Ho S S Na Na S S Ho Ho S S Na Na S S Ho Ho S S Na Na S S Ho Ho S S Na Na S S Ho Ho S S Na Na S S Ho Ho S S Na Na S S Ho Ho S S Na Na S S Ho Ho S S Na Na S S Ho Ho S S Na O Gd O Ga O Gd O O Gd O O Gd O O Gd O Ga O Gd O O Gd O Ga O Gd O O Gd O O Gd O O Gd O Ga O Gd O O Gd O Ga O Gd O O Gd O O Gd O O Gd O Ga O Gd O O Gd O Ga O Gd O O Gd O O Gd O O Gd O Ga O Gd O O Gd O Ga O Gd O O Gd O O Gd O O Gd O Ga O Gd O O Gd O Ga O Gd O O Gd O O Gd O O Gd O Ga O Gd O O Gd O Ga O Gd O O Gd O O Gd O O Gd O Ga O Gd O O Gd O Ga O Gd O O Gd O O Gd O O Gd O Ga O Gd O O Gd O Ga O Gd O O Gd O O Gd O O Gd O Ga O Gd O", "substrate_atoms": 96, "positions_from_the_learned_potential_A": [[1.94, -10.23, 7.51], [0.0, -11.35, 8.92], [3.92, -11.36, 8.87], [3.95, -9.07, 10.39], [1.94, -12.5, 10.45], [1.99, -10.2, 11.94], [5.88, -10.23, 11.94], [3.93, -11.35, 13.72], [0.0, -11.35, 13.72], [1.97, -12.49, 15.49], [3.93, -9.08, 15.49], [0.0, -13.62, 17.0], [1.97, -10.22, 17.0], [3.93, -11.35, 18.5], [-0.0, -11.35, 18.5], [3.93, -9.08, 20.27], [1.97, -12.49, 20.27], [1.99, -10.23, 22.1], [5.87, -10.21, 22.08], [-0.0, -11.35, 23.63], [3.93, -11.34, 23.68], [3.98, -9.09, 25.28], [1.95, -12.49, 25.13], [1.71, -10.09, 26.77], [-0.03, -6.83, 7.51], [-1.96, -7.94, 8.92], [1.96, -7.95, 8.87], [1.98, -5.67, 10.39], [-0.02, -9.09, 10.45], [0.02, -6.8, 11.94], [3.91, -6.82, 11.94], [1.97, -7.95, 13.72], [-1.97, -7.95, 13.72], [0.0, -9.08, 15.49], [1.97, -5.68, 15.49], [3.93, -6.81, 17.0], [0.0, -6.81, 17.0], [1.97, -7.95, 18.5], [-1.97, -7.95, 18.5], [1.97, -5.68, 20.27], [0.0, -9.08, 20.27], [0.06, -6.83, 22.02], [3.93, -6.85, 22.06], [-1.93, -7.98, 23.52], [1.99, -7.98, 23.64], [2.0, -5.66, 25.19], [-0.03, -9.03, 24.99], [-0.17, -5.54, 26.88], [-1.99, -3.42, 7.51], [-3.93, -4.54, 8.92], [-0.01, -4.55, 8.87], [0.02, -2.26, 10.39], [-1.99, -5.69, 10.45], [-1.95, -3.39, 11.94], [1.94, -3.42, 11.94], [0.0, -4.54, 13.72], [-3.93, -4.54, 13.72], [-1.97, -5.68, 15.49], [0.0, -2.27, 15.49], [1.97, -3.41, 17.0], [-1.97, -3.41, 17.0], [-0.0, -4.54, 18.5], [-3.93, -4.54, 18.5], [0.0, -2.27, 20.27], [-1.97, -5.68, 20.27], [-1.94, -3.39, 22.01], [1.97, -3.44, 21.98], [-3.95, -4.57, 23.46], [0.03, -4.57, 23.49], [-0.0, -2.27, 25.1], [-1.97, -5.71, 24.89], [-2.18, -3.57, 26.3], [3.9, -13.64, 7.51], [1.97, -14.75, 8.92], [5.89, -14.76, 8.87], [5.92, -12.48, 10.39], [3.91, -15.9, 10.45], [3.95, -13.61, 11.94], [7.84, -13.63, 11.94], [5.9, -14.76, 13.72], [1.97, -14.76, 13.72], [3.93, -15.89, 15.49], [5.9, -12.49, 15.49], [-5.9, -3.41, 17.0], [3.93, -13.62, 17.0], [-1.97, -1.14, 18.5], [1.97, -14.76, 18.5], [5.9, -12.49, 20.27], [-3.93, -2.27, 20.27], [3.92, -13.59, 22.08], [7.83, -13.61, 22.01], [1.92, -14.73, 23.58], [5.88, -14.73, 23.54], [5.93, -12.51, 25.18], [-3.97, -2.34, 24.93], [3.97, -14.05, 26.66], [-0.73, -0.56, 48.49], [2.53, -15.91, 48.21], [-3.25, -2.22, 48.26], [5.46, -14.32, 47.73], [-0.81, -3.79, 47.42], [0.16, -1.92, 46.78], [-3.54, -5.43, 46.91], [-4.99, -3.27, 46.32], [-2.77, -3.43, 46.19], [-1.86, -1.33, 45.99], [0.57, -2.96, 44.84], [-3.01, -6.57, 44.65], [-2.06, -4.6, 44.45], [-3.55, -2.49, 44.04], [5.25, -14.16, 44.02], [-0.43, -0.44, 43.35], [0.3, -2.09, 43.23], [-3.88, -5.63, 42.57], [-2.81, -3.7, 42.42], [-0.45, -3.45, 42.2], [-2.24, -1.46, 41.42], [7.01, -13.14, 41.19], [-4.55, -2.98, 41.04], [4.07, -15.05, 40.38], [-2.21, -4.49, 40.23], [-1.06, -2.64, 39.6], [1.11, -2.82, 39.5], [-0.44, -0.63, 39.16], [-4.14, -4.19, 38.88], [-3.18, -2.06, 38.74], [-0.79, -3.7, 37.58], [1.55, -3.91, 37.44], [-3.37, -5.34, 37.15], [-4.88, -3.25, 36.81], [3.94, -14.93, 36.71], [-1.73, -1.2, 36.09], [-1.01, -2.85, 35.94], [0.71, -2.98, 35.28], [-4.12, -4.46, 35.12], [-1.76, -4.21, 34.91], [-3.55, -2.22, 34.12], [5.7, -13.9, 33.9], [0.04, -0.33, 33.75], [2.75, -15.79, 33.13], [-3.56, -5.26, 32.98], [-2.36, -3.39, 32.4], [-0.2, -3.55, 32.3], [-1.77, -1.37, 31.85], [0.42, -1.52, 31.64], [-4.48, -2.84, 31.51], [-2.07, -4.49, 30.46], [0.21, -4.7, 30.12], [1.13, -2.71, 29.97], [-0.32, -0.51, 29.37], [2.59, -15.55, 29.62], [-3.16, -1.91, 28.84], [-2.42, -3.55, 28.91], [-0.74, -3.64, 28.12], [0.47, -1.86, 27.95], [-3.31, -4.87, 27.95], [1.89, -5.1, 48.49], [-2.71, -6.83, 48.21], [-0.63, -6.76, 48.26], [0.21, -5.24, 47.73], [1.81, -8.33, 47.42], [2.78, -6.46, 46.78], [-0.91, -9.97, 46.91], [-2.37, -7.81, 46.32], [-0.15, -7.97, 46.19], [0.76, -5.87, 45.99], [3.19, -7.5, 44.84], [-0.39, -11.11, 44.65], [0.56, -9.14, 44.45], [-0.93, -7.03, 44.04], [0.01, -5.08, 44.02], [2.19, -4.98, 43.35], [2.92, -6.63, 43.23], [-1.26, -10.17, 42.57], [-0.19, -8.24, 42.42], [2.17, -7.99, 42.2], [0.38, -6.0, 41.42], [1.77, -4.06, 41.19], [-1.93, -7.52, 41.04], [-1.17, -5.97, 40.38], [0.41, -9.03, 40.23], [1.56, -7.18, 39.6], [3.73, -7.36, 39.5], [2.18, -5.17, 39.16], [-1.52, -8.73, 38.88], [-0.56, -6.6, 38.74], [1.84, -8.24, 37.58], [4.17, -8.45, 37.44], [-0.74, -9.89, 37.15], [-2.26, -7.79, 36.81], [-1.31, -5.85, 36.71], [0.89, -5.74, 36.09], [1.61, -7.39, 35.94], [3.33, -7.52, 35.28], [-1.5, -9.0, 35.12], [0.86, -8.75, 34.91], [-0.93, -6.76, 34.12], [0.46, -4.82, 33.9], [2.66, -4.87, 33.75], [-2.5, -6.71, 33.11], [-0.93, -9.79, 32.97], [0.24, -7.93, 32.33], [2.39, -8.09, 32.31], [0.87, -5.91, 31.82], [3.06, -6.1, 31.69], [-1.93, -7.38, 31.47], [0.53, -8.94, 30.39], [2.81, -9.21, 30.11], [3.7, -7.2, 29.97], [2.24, -5.01, 29.04], [-2.65, -6.52, 29.51], [-0.54, -6.55, 28.82], [0.24, -8.17, 28.68], [1.96, -8.21, 28.08], [3.15, -6.48, 27.77], [-0.61, -9.62, 27.93], [4.51, -9.64, 48.49], [-0.09, -11.37, 48.21], [1.99, -11.3, 48.26], [2.84, -9.78, 47.73], [4.44, -12.87, 47.42], [5.41, -11.0, 46.78], [1.71, -14.51, 46.91], [0.26, -12.35, 46.32], [2.47, -12.51, 46.19], [3.39, -10.42, 45.99], [5.82, -12.04, 44.84], [2.23, -15.65, 44.65], [3.18, -13.68, 44.45], [1.69, -11.57, 44.04], [2.63, -9.62, 44.02], [4.81, -9.52, 43.35], [5.54, -11.18, 43.23], [1.36, -14.71, 42.57], [2.44, -12.79, 42.42], [4.79, -12.53, 42.2], [3.0, -10.54, 41.42], [4.39, -8.6, 41.19], [0.69, -12.06, 41.04], [1.45, -10.51, 40.38], [3.03, -13.57, 40.23], [4.19, -11.72, 39.6], [6.35, -11.9, 39.5], [4.8, -9.71, 39.16], [1.1, -13.27, 38.88], [2.07, -11.15, 38.74], [4.46, -12.78, 37.58], [6.79, -12.99, 37.44], [1.88, -14.43, 37.15], [0.36, -12.33, 36.81], [1.32, -10.39, 36.71], [3.51, -10.28, 36.09], [4.23, -11.93, 35.94], [5.95, -12.06, 35.28], [1.13, -13.54, 35.12], [3.48, -13.29, 34.91], [1.69, -11.3, 34.12], [3.08, -9.36, 33.9], [5.28, -9.41, 33.75], [0.13, -11.25, 33.14], [1.69, -14.33, 32.97], [2.88, -12.46, 32.38], [5.04, -12.62, 32.29], [3.48, -10.44, 31.84], [5.67, -10.59, 31.63], [0.74, -11.9, 31.52], [3.13, -13.5, 30.44], [5.43, -13.71, 30.15], [6.39, -11.74, 29.96], [4.92, -9.58, 29.3], [-0.07, -11.02, 29.64], [2.01, -11.03, 28.86], [2.8, -12.64, 28.79], [4.53, -12.62, 28.22], [5.75, -10.93, 27.84], [2.01, -14.09, 27.95]], "relaxed_positions_A": [[1.94, -10.23, 7.51], [0.0, -11.35, 8.92], [3.92, -11.36, 8.87], [3.95, -9.07, 10.39], [1.94, -12.5, 10.45], [1.99, -10.2, 11.94], [5.88, -10.23, 11.94], [3.93, -11.35, 13.72], [0.0, -11.35, 13.72], [1.97, -12.49, 15.49], [3.93, -9.08, 15.49], [0.0, -13.62, 17.0], [1.97, -10.22, 17.0], [3.93, -11.35, 18.5], [0.0, -11.35, 18.5], [3.93, -9.08, 20.27], [1.97, -12.49, 20.27], [1.98, -10.22, 22.11], [5.86, -10.21, 22.09], [-0.01, -11.34, 23.62], [3.91, -11.33, 23.65], [3.97, -9.09, 25.25], [1.95, -12.48, 25.1], [1.72, -10.08, 26.75], [-0.03, -6.83, 7.51], [-1.96, -7.94, 8.92], [1.96, -7.95, 8.87], [1.98, -5.67, 10.39], [-0.02, -9.09, 10.45], [0.02, -6.8, 11.94], [3.91, -6.82, 11.94], [1.97, -7.95, 13.72], [-1.97, -7.95, 13.72], [0.0, -9.08, 15.49], [1.97, -5.68, 15.49], [3.93, -6.81, 17.0], [0.0, -6.81, 17.0], [1.97, -7.95, 18.5], [-1.97, -7.95, 18.5], [1.97, -5.68, 20.27], [0.0, -9.08, 20.27], [0.05, -6.83, 22.03], [3.92, -6.86, 22.06], [-1.94, -7.98, 23.51], [1.98, -7.97, 23.62], [1.98, -5.65, 25.14], [-0.04, -9.03, 24.96], [-0.16, -5.55, 26.85], [-1.99, -3.42, 7.51], [-3.93, -4.54, 8.92], [-0.01, -4.55, 8.87], [0.02, -2.26, 10.39], [-1.99, -5.69, 10.45], [-1.95, -3.39, 11.94], [1.94, -3.42, 11.94], [0.0, -4.54, 13.72], [-3.93, -4.54, 13.72], [-1.97, -5.68, 15.49], [0.0, -2.27, 15.49], [1.97, -3.41, 17.0], [-1.97, -3.41, 17.0], [0.0, -4.54, 18.5], [-3.93, -4.54, 18.5], [0.0, -2.27, 20.27], [-1.97, -5.68, 20.27], [-1.96, -3.39, 22.02], [1.96, -3.44, 21.99], [-3.96, -4.58, 23.44], [0.01, -4.57, 23.47], [-0.02, -2.28, 25.06], [-1.98, -5.71, 24.88], [-2.2, -3.56, 26.28], [3.9, -13.64, 7.51], [1.97, -14.75, 8.92], [5.89, -14.76, 8.87], [5.92, -12.48, 10.39], [3.91, -15.9, 10.45], [3.95, -13.61, 11.94], [7.84, -13.63, 11.94], [5.9, -14.76, 13.72], [1.97, -14.76, 13.72], [3.93, -15.89, 15.49], [5.9, -12.49, 15.49], [-5.9, -3.41, 17.0], [3.93, -13.62, 17.0], [-1.97, -1.14, 18.5], [1.97, -14.76, 18.5], [5.9, -12.49, 20.27], [-3.93, -2.27, 20.27], [3.91, -13.59, 22.08], [7.82, -13.61, 22.02], [1.91, -14.72, 23.57], [5.87, -14.73, 23.52], [5.9, -12.5, 25.13], [-3.99, -2.34, 24.91], [3.97, -14.03, 26.61], [-0.71, -0.54, 48.59], [2.56, -15.89, 48.31], [-3.23, -2.2, 48.36], [5.48, -14.3, 47.83], [-0.79, -3.77, 47.52], [0.18, -1.9, 46.88], [-3.51, -5.41, 47.01], [-4.97, -3.25, 46.42], [-2.75, -3.41, 46.28], [-1.84, -1.31, 46.09], [0.59, -2.94, 44.93], [-2.99, -6.55, 44.74], [-2.04, -4.58, 44.55], [-3.53, -2.47, 44.14], [5.27, -14.14, 44.12], [-0.41, -0.42, 43.45], [0.32, -2.07, 43.33], [-3.86, -5.61, 42.67], [-2.79, -3.68, 42.51], [-0.43, -3.43, 42.3], [-2.22, -1.44, 41.51], [7.04, -13.12, 41.29], [-4.53, -2.96, 41.14], [4.09, -15.03, 40.48], [-2.19, -4.47, 40.33], [-1.04, -2.62, 39.7], [1.13, -2.8, 39.6], [-0.42, -0.61, 39.26], [-4.12, -4.17, 38.97], [-3.16, -2.04, 38.84], [-0.76, -3.68, 37.68], [1.57, -3.89, 37.54], [-3.34, -5.32, 37.25], [-4.86, -3.23, 36.91], [3.96, -14.91, 36.81], [-1.71, -1.18, 36.19], [-0.99, -2.83, 36.04], [0.73, -2.96, 35.38], [-4.1, -4.44, 35.22], [-1.74, -4.19, 35.01], [-3.53, -2.2, 34.22], [5.73, -13.88, 34.0], [0.06, -0.31, 33.85], [2.78, -15.78, 33.2], [-3.56, -5.27, 33.06], [-2.34, -3.39, 32.46], [-0.18, -3.55, 32.33], [-1.74, -1.35, 31.93], [0.45, -1.5, 31.66], [-4.46, -2.77, 31.57], [-2.11, -4.46, 30.48], [0.21, -4.71, 30.16], [1.13, -2.73, 29.95], [-0.3, -0.52, 29.44], [2.62, -15.55, 29.59], [-3.1, -1.9, 28.81], [-2.41, -3.56, 28.9], [-0.74, -3.69, 28.11], [0.44, -1.86, 27.93], [-3.31, -4.87, 27.94], [1.91, -5.08, 48.59], [-2.69, -6.81, 48.31], [-0.61, -6.74, 48.36], [0.23, -5.22, 47.83], [1.83, -8.31, 47.52], [2.81, -6.44, 46.88], [-0.89, -9.95, 47.01], [-2.34, -7.79, 46.42], [-0.13, -7.95, 46.28], [0.79, -5.85, 46.09], [3.22, -7.48, 44.93], [-0.37, -11.09, 44.74], [0.58, -9.12, 44.55], [-0.91, -7.01, 44.14], [0.03, -5.06, 44.12], [2.21, -4.96, 43.45], [2.94, -6.61, 43.33], [-1.24, -10.15, 42.67], [-0.17, -8.22, 42.51], [2.19, -7.97, 42.3], [0.4, -5.98, 41.51], [1.79, -4.04, 41.29], [-1.91, -7.5, 41.14], [-1.15, -5.95, 40.48], [0.43, -9.01, 40.33], [1.58, -7.16, 39.7], [3.75, -7.34, 39.6], [2.2, -5.15, 39.26], [-1.5, -8.71, 38.97], [-0.53, -6.58, 38.84], [1.86, -8.22, 37.68], [4.19, -8.43, 37.54], [-0.72, -9.87, 37.25], [-2.24, -7.77, 36.91], [-1.28, -5.83, 36.81], [0.91, -5.72, 36.19], [1.63, -7.37, 36.04], [3.35, -7.5, 35.38], [-1.47, -8.98, 35.22], [0.88, -8.73, 35.01], [-0.91, -6.74, 34.22], [0.48, -4.8, 34.0], [2.68, -4.85, 33.85], [-2.47, -6.7, 33.19], [-0.93, -9.81, 33.05], [0.26, -7.92, 32.4], [2.42, -8.09, 32.34], [0.9, -5.89, 31.91], [3.09, -6.07, 31.7], [-1.91, -7.31, 31.53], [0.5, -8.9, 30.41], [2.81, -9.21, 30.16], [3.7, -7.2, 29.95], [2.25, -5.04, 29.09], [-2.64, -6.53, 29.5], [-0.5, -6.55, 28.8], [0.26, -8.18, 28.67], [1.97, -8.24, 28.08], [3.15, -6.48, 27.73], [-0.58, -9.63, 27.91], [4.53, -9.62, 48.59], [-0.07, -11.35, 48.31], [2.02, -11.29, 48.36], [2.86, -9.76, 47.83], [4.46, -12.85, 47.52], [5.43, -10.98, 46.88], [1.73, -14.49, 47.01], [0.28, -12.33, 46.42], [2.49, -12.49, 46.28], [3.41, -10.4, 46.09], [5.84, -12.02, 44.93], [2.25, -15.63, 44.74], [3.2, -13.66, 44.55], [1.71, -11.55, 44.14], [2.65, -9.6, 44.12], [4.83, -9.5, 43.45], [5.56, -11.16, 43.33], [1.39, -14.69, 42.67], [2.46, -12.77, 42.51], [4.81, -12.51, 42.3], [3.02, -10.52, 41.51], [4.41, -8.58, 41.29], [0.72, -12.04, 41.14], [1.47, -10.49, 40.48], [3.06, -13.55, 40.33], [4.21, -11.7, 39.7], [6.37, -11.88, 39.6], [4.82, -9.69, 39.26], [1.12, -13.25, 38.97], [2.09, -11.13, 38.84], [4.48, -12.76, 37.68], [6.81, -12.97, 37.54], [1.9, -14.41, 37.25], [0.38, -12.31, 36.91], [1.34, -10.37, 36.81], [3.54, -10.26, 36.19], [4.25, -11.91, 36.04], [5.97, -12.04, 35.38], [1.15, -13.52, 35.22], [3.5, -13.27, 35.01], [1.71, -11.28, 34.22], [3.1, -9.34, 34.0], [5.3, -9.39, 33.85], [0.15, -11.24, 33.22], [1.69, -14.35, 33.05], [2.9, -12.46, 32.44], [5.07, -12.61, 32.32], [3.51, -10.42, 31.92], [5.7, -10.57, 31.65], [0.77, -11.84, 31.59], [3.1, -13.47, 30.45], [5.43, -13.71, 30.19], [6.39, -11.74, 29.93], [4.93, -9.6, 29.37], [-0.05, -11.02, 29.64], [2.05, -11.02, 28.84], [2.81, -12.64, 28.77], [4.54, -12.65, 28.2], [5.73, -10.91, 27.81], [2.02, -14.08, 27.92]], "largest_force_eV_per_A": 0.056}, "notes_on_the_results": {"warnings": ["NaHoS₂'s bare levels, and so the dipole, are those of its partly filled plane, and may be far from a real surface's. So may the line-up, where the crystals hardly bond.", "In the slab of Gd₃GaO₆, the elements' potentials have shifted from the bulk's by amounts that differ by 0.42 eV, and their mean places its edges.", "The joined cell has rearranged, moving an atom of Na in NaHoS₂ by 1.3 Å, and another search could end elsewhere."]}, "run_times": ["structure search with the learned potential PET-MAD and D3 (276 atoms): 819 s on 16 vCPUs (AMD EPYC).", "r²SCAN+rVV10 potentials and edges of a bulk crystal in our DFT code (4 atoms): 4 s on 16 vCPUs (AMD EPYC).", "HSE06 band edges of a bulk crystal in our DFT code (4 atoms): 23 s on 16 vCPUs (Intel Xeon).", "r²SCAN+rVV10 potentials and edges of a bulk crystal in our DFT code (20 atoms): 8 s on 16 vCPUs (AMD EPYC).", "HSE06 band edges of a bulk crystal in our DFT code (20 atoms): 67 s on 60 vCPUs (AMD EPYC).", "r²SCAN+rVV10 relaxation of a slab in our DFT code, 2 runs (276 atoms): 5,055 to 6,561 s each on 60 vCPUs (Intel Xeon).", "r²SCAN+rVV10 single point of a slab in our DFT code (276 atoms): 1,839 s on 60 vCPUs (Intel Xeon).", "r²SCAN+rVV10 relaxation of a slab in our DFT code (96 atoms): 178 s on 16 vCPUs (AMD EPYC).", "r²SCAN+rVV10 single point of a slab in our DFT code (96 atoms): 58 s on 16 vCPUs (AMD EPYC).", "r²SCAN+rVV10 relaxation of a slab in our DFT code (180 atoms): 2,612 s on 16 vCPUs (AMD EPYC).", "r²SCAN+rVV10 single point of a slab in our DFT code (180 atoms): 942 s on 16 vCPUs (Intel Xeon)."]}